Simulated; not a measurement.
{"title": "Native point defects in Cu2Al3", "crystal": {"formula": "Cu2Al3", "structure": "D513", "space group": "P-3m1 (164)", "r²SCAN conventional cell's edges in Å, and its angles": [4.102, 4.102, 4.992, 90.0, 90.0, 120.0]}, "method": "Plane-wave PAW DFT in our DFT code, in a periodic cell of 135 sites, at the perfect crystal's lattice at 0 K, with no spin–orbit coupling or zero-point energy. The learned potential PET-MAD proposed the starting structures, and gives none of the values. Structures and vibrations are r²SCAN's, without spin, with 0.25 eV of Gaussian smearing and k-points about 0.26 Å⁻¹ apart. Energies are single points on an interpolated mesh that is three times as fine, extrapolated from 0.15 eV of smearing to none, each with a search for lower electronic and magnetic states at 0.29 Å⁻¹. PBEsol and RPBE take those structures, scaled to their own volumes of the crystal. The smooth cutoff's middle is 450 eV in r²SCAN and 360 eV in the others. Each energy is corrected to zero pressure, by r²SCAN's stress and bulk modulus. The vibrations of 2 higher forms were run separately, in 14 minutes on an H100, and aren't among its listed runs.", "lab_check": "This method missed its lab check. The main method differed from the measured values of 12 energies of vacancies' formation and migration by 12% on average; 5 elements' activation energies of self-diffusion by 3% on average; 5 elements' diffusion coefficients at high temperatures by a factor of 6.9 on average (all too low); 7 tracers' activation energies in compounds by 27% on average (5 too high); and 4 tracers' diffusion coefficients in compounds by a factor of 110 on average (all too low). Those are in Al, Co, Cu, Mo, MoSi2, Ni2Si, Ni3Al, NiAl, TiAl and W, and we found no firm value for Ru, Rh or Ir. Only the compounds' tracers were outside our limits. Compounds were taken as exactly stoichiometric, though a slight excess of one element can move their energies by more than these misses.", "our_tests": "In r²SCAN, in five or six crystals of high symmetry, cells of over twice the size moved 24 single defects' formation energies by 2% on average (0.13 eV at most), and 10 vacancies' barriers by 2% (0.08 eV). One of those cells' 9 searches for an interstitial missed its lowest form, by 0.2 eV. Denser k-points moved such energies by under 1% on average, and prefactors by up to threefold. A second search, on another potential, repeated 20 of 20 defects' barriers, and VASP's single points differed on 13 by under 1% on average (0.04 eV at most). A search can still miss a lower form or route. ", "about": "Defects are dilute and in equilibrium, which a real film may be far from at 400 °C or less. All methods take their entropies from r²SCAN's classical harmonic vibrations, with any under 1.0 THz raised to that, and with an even thermal expansion to first order. Electrons' and spins' entropies are left out. A compound's formation energies are effective ones: the slope of the Arrhenius plot of a defect's number at 300 °C, at a fixed composition, which is about zero for the defect that holds an excess. An excess of either element is held in solution, though a real crystal may shed it as another phase. Lengths are in Å, volumes in Å³, charges in e and moments in μB. Directions have three indices. Bader charges are rough, and are left out where the program found their basins unstable.", "search": "Each unlike site's vacancy or antisite was shaken, and an extra atom was tried in the holes and as dumbbells. DFT relaxed the lowest few of each. A compound's vacancy may fall lower by taking in an atom of the other element, which isn't sought here.", "supercell": [[6.1526, -10.6565, 0.0], [-6.1526, -10.6565, 0.0], [0.0, 0.0, -14.975]], "perfect crystal, in r²SCAN": {"Al": {"mean Bader charge": 1.52, "mean Bader volume": 8.97}, "Cu": {"mean Bader charge": -2.29, "mean Bader volume": 22.9}}, "sets of far-apart defects that keep the composition, eV": {"the vacancies of one formula unit": {"r²SCAN": 2.01, "PBEsol": 2.05, "RPBE": 1.28}, "one antisite of each kind": {"r²SCAN": 1.73, "PBEsol": 1.63, "RPBE": 1.35}, "Cu's vacancy and interstitial": {"r²SCAN": 0.69, "PBEsol": 0.57, "RPBE": 0.51}, "Al's vacancy and interstitial": {"r²SCAN": 1.95, "PBEsol": 1.87, "RPBE": 1.48}}, "defects": [{"defect": "Al vacancy", "stoichiometric": {"effective formation energy, eV": {"r²SCAN": 0.48, "PBEsol": 0.54, "RPBE": 0.31}, "log10 of its share of the sites at 400 °C": {"r²SCAN": -4.8, "PBEsol": -5.2, "RPBE": -3.5}}, "0.2 at.% more Al": {"effective formation energy, eV": {"r²SCAN": 0.58, "PBEsol": 0.56, "RPBE": 0.32}, "log10 of its share of the sites at 400 °C": {"r²SCAN": -4.9, "PBEsol": -5.2, "RPBE": -3.5}}, "0.2 at.% more Cu": {"effective formation energy, eV": {"r²SCAN": 0.43, "PBEsol": 0.52, "RPBE": 0.31}, "log10 of its share of the sites at 400 °C": {"r²SCAN": -4.8, "PBEsol": -5.2, "RPBE": -3.5}}, "r²SCAN relaxation volume": -6.3, "in r²SCAN": {"parts": [{"part": "Al vacancy", "site's multiplicity and symmetry": "1, -3m.", "neighbours": {"Cu": "6 at 2.45", "Al": "6 at 2.90"}, "neighbours in the perfect cell": {"Cu": "6 at 2.50", "Al": "6 at 2.94"}, "neighbours' mean Bader charges": {"Cu": -2.01, "Al": 1.52}}]}, "structure": {"elements, in order": "Al80Cu54", "positions": [[-0.0001, -11.8738, -8.2566], [2.039, -13.0315, -6.7664], [-0.0002, -14.2089, -4.9896], [0.0, -11.8413, -3.2437], [2.0502, -13.0252, -1.7478], [0.0001, -14.2087, -0.0014], [0.0, -11.8545, -13.2005], [2.0223, -13.0417, -11.7104], [-2.0378, -10.6792, -9.9832], [-2.0461, -8.285, -8.2428], [0.0, -9.4909, -6.7543], [-2.0518, -10.6566, -4.9991], [-2.0479, -8.2871, -3.2483], [0.0003, -9.4765, -1.7482], [-2.0504, -10.6555, 0.0074], [-2.0513, -8.2885, -13.2182], [0.0001, -9.4898, -11.7172], [-4.1152, -7.0812, -9.9835], [2.0216, -15.376, -8.2564], [-2.067, -5.911, -6.7544], [-4.1021, -7.1056, -4.9993], [2.0503, -15.3927, -3.2437], [-2.0542, -5.9185, -1.7482], [-4.1004, -7.1045, 0.0079], [2.039, -15.3862, -13.1999], [-2.0653, -5.912, -11.717], [2.0375, -10.6791, -9.9831], [2.0459, -8.2855, -8.2429], [4.1013, -9.4726, -6.7483], [2.0523, -10.6566, -4.9991], [2.0484, -8.2868, -3.2483], [4.1044, -9.4741, -1.7431], [2.0505, -10.6554, 0.0079], [2.0509, -8.2887, -13.2182], [4.1066, -9.4753, -11.7235], [-0.0001, -7.1041, -9.9947], [-0.0001, -4.7422, -8.243], [2.0666, -5.9113, -6.7544], [0.0002, -7.1046, -5.0122], [0.0, -4.7394, -3.2485], [2.0544, -5.9184, -1.7482], [0.0002, -7.1045, 0.005], [0.0001, -4.7358, -13.2182], [2.0656, -5.9117, -11.7172], [-2.0772, -3.5521, -9.9832], [4.0872, -11.8494, -8.2498], [0.0003, -2.3688, -6.7486], [-2.0502, -3.5516, -4.9997], [4.0981, -11.8427, -3.2436], [-0.0001, -2.3653, -1.7436], [-2.0499, -3.5534, 0.0077], [4.0859, -11.8494, -13.2126], [-0.0001, -2.3625, -11.7238], [4.1145, -7.0817, -9.9837], [-2.0227, -15.3755, -8.2564], [-0.0004, -16.5629, -6.7663], [4.1021, -7.1056, -4.9994], [-2.0503, -15.3927, -3.2437], [-0.0001, -16.5762, -1.7476], [4.1005, -7.1045, 0.0076], [-2.0389, -15.386, -13.2003], [0.0001, -16.5438, -11.71], [2.0775, -3.5521, -9.9835], [-4.0869, -11.8489, -8.2496], [-2.039, -13.0312, -6.7663], [2.0501, -3.5513, -4.9993], [-4.0984, -11.8426, -3.2435], [-2.0503, -13.0251, -1.7479], [2.0499, -3.5532, 0.0075], [-4.0861, -11.8496, -13.2127], [-2.0226, -13.0411, -11.7107], [-0.0001, 0.0, -9.9715], [-0.0002, -18.9277, -8.2493], [-4.1014, -9.4723, -6.7484], [-0.0001, 0.0, -4.9965], [0.0, -18.9411, -3.2433], [-4.1041, -9.4739, -1.7433], [-0.0002, 0.0001, 0.0206], [-0.0001, -18.9267, -13.2121], [-4.1064, -9.4754, -11.7237], [0.0002, -11.8384, -5.7849], [2.0149, -13.0449, -9.2308], [0.0, -11.8414, -0.7867], [2.05, -13.0254, -4.2048], [0.0001, -11.8827, -10.7362], [2.0534, -13.0236, -14.1816], [-2.0491, -8.2875, -5.7948], [-0.0004, -9.4675, -9.1945], [-2.0488, -8.2875, -0.7933], [0.0004, -9.4749, -4.2038], [-2.0592, -8.2936, -10.7721], [-0.0003, -9.4745, -14.1736], [2.0527, -15.3941, -5.7851], [-2.0475, -5.9221, -9.1944], [2.0502, -15.3924, -0.7866], [-2.0527, -5.9194, -4.2039], [2.0144, -15.3721, -10.7353], [-2.0522, -5.9195, -14.1735], [2.0492, -8.2876, -5.7949], [4.0932, -9.4676, -9.1942], [2.0492, -8.2874, -0.7934], [4.1035, -9.4736, -4.198], [2.0592, -8.2934, -10.7723], [4.1034, -9.473, -14.1714], [0.0, -4.7385, -5.7951], [2.0468, -5.9224, -9.1946], [0.0, -4.7385, -0.7935], [2.0528, -5.9192, -4.2039], [0.0002, -4.7262, -10.7725], [2.0526, -5.9195, -14.1736], [4.1004, -11.842, -5.7934], [0.0004, -2.3782, -9.1944], [4.0997, -11.8419, -0.7879], [-0.0001, -2.3662, -4.1986], [4.1054, -11.8384, -10.7726], [-0.0001, -2.3661, -14.1719], [-2.0531, -15.3939, -5.785], [-0.0013, -16.535, -9.2308], [-2.0501, -15.3923, -0.7865], [0.0, -16.5763, -4.2049], [-2.0149, -15.3719, -10.736], [-0.0001, -16.5793, -14.1812], [-4.1002, -11.8415, -5.7931], [-2.0147, -13.0446, -9.2312], [-4.1, -11.8417, -0.788], [-2.0503, -13.0252, -4.2047], [-4.1059, -11.8381, -10.7726], [-2.0531, -13.0235, -14.1819], [-0.0001, -18.9431, -5.7929], [-4.0932, -9.467, -9.1943], [0.0002, -18.9426, -0.7876], [-4.1033, -9.4737, -4.1983], [-0.0001, -18.9496, -10.7719], [-4.1036, -9.4735, -14.1718]]}}, {"defect": "Al vacancy", "stoichiometric": {"effective formation energy, eV": {"r²SCAN": 0.75, "PBEsol": 0.74, "RPBE": 0.58}, "log10 of its share of the sites at 400 °C": {"r²SCAN": -6.0, "PBEsol": -5.9, "RPBE": -4.8}}, "0.2 at.% more Al": {"effective formation energy, eV": {"r²SCAN": 0.84, "PBEsol": 0.76, "RPBE": 0.59}, "log10 of its share of the sites at 400 °C": {"r²SCAN": -6.1, "PBEsol": -5.9, "RPBE": -4.8}}, "0.2 at.% more Cu": {"effective formation energy, eV": {"r²SCAN": 0.69, "PBEsol": 0.72, "RPBE": 0.58}, "log10 of its share of the sites at 400 °C": {"r²SCAN": -6.0, "PBEsol": -5.9, "RPBE": -4.7}}, "r²SCAN relaxation volume": -4.7, "in r²SCAN": {"parts": [{"part": "Al vacancy", "site's multiplicity and symmetry": "2, 3m.", "neighbours": {"Cu": "1 at 2.45, 1 at 2.56, 3 at 2.62", "Al": "3 at 2.62, 3 at 2.85"}, "neighbours in the perfect cell": {"Cu": "1 at 2.45, 4 at 2.55", "Al": "3 at 2.80, 3 at 2.94"}, "neighbours' mean Bader charges": {"Cu": -2.25, "Al": 1.5}}]}}, {"defect": "Cu vacancy", "stoichiometric": {"effective formation energy, eV": {"r²SCAN": 0.28, "PBEsol": 0.22, "RPBE": 0.17}, "log10 of its share of the sites at 400 °C": {"r²SCAN": -2.2, "PBEsol": -1.7, "RPBE": -1.4}}, "0.2 at.% more Al": {"effective formation energy, eV": {"r²SCAN": 0.14, "PBEsol": 0.19, "RPBE": 0.16}, "log10 of its share of the sites at 400 °C": {"r²SCAN": -2.1, "PBEsol": -1.7, "RPBE": -1.4}}, "0.2 at.% more Cu": {"effective formation energy, eV": {"r²SCAN": 0.36, "PBEsol": 0.24, "RPBE": 0.18}, "log10 of its share of the sites at 400 °C": {"r²SCAN": -2.3, "PBEsol": -1.8, "RPBE": -1.4}}, "r²SCAN relaxation volume": -5.4, "in r²SCAN": {"parts": [{"part": "Cu vacancy", "neighbours": {"Al": "1 at 2.34, 3 at 2.36, 1 at 2.43, 3 at 2.51", "Cu": "3 at 2.86"}, "neighbours in the perfect cell": {"Al": "1 at 2.45, 3 at 2.50, 4 at 2.55", "Cu": "3 at 2.85"}, "neighbours' mean Bader charges": {"Al": 1.26, "Cu": -2.61}}]}, "structure": {"elements, in order": "Al81Cu53", "positions": [[-0.0001, -14.2092, -9.9823], [-0.0003, -11.841, -8.128], [2.0164, -13.0048, -6.7237], [-0.0001, -14.0857, -5.0579], [0.0001, -11.8402, -3.3541], [2.046, -13.0219, -1.7499], [0.0001, -14.1978, -0.0076], [0.0, -11.8408, -13.2261], [2.0468, -13.0224, -11.7213], [-2.0509, -10.6565, -9.9825], [-2.044, -8.2891, -8.2321], [-0.0001, -9.5118, -6.724], [-1.9446, -10.7173, -5.0579], [-2.046, -8.2894, -3.2426], [0.0003, -9.4778, -1.7502], [-2.0414, -10.6621, -0.0077], [-2.0489, -8.2896, -13.2271], [0.0001, -9.4775, -11.7215], [-4.1036, -7.1055, -9.98], [2.0542, -15.387, -8.2321], [-2.056, -5.9235, -6.7295], [-4.103, -7.1049, -4.982], [2.0524, -15.3878, -3.2427], [-2.0539, -5.9221, -1.7465], [-4.104, -7.1058, -0.002], [2.0509, -15.3908, -13.227], [-2.0524, -5.9214, -11.7292], [2.0514, -10.6566, -9.9822], [2.0442, -8.2886, -8.232], [4.1007, -9.473, -6.7391], [1.945, -10.7175, -5.0574], [2.0463, -8.2888, -3.2427], [4.0994, -9.4738, -1.761], [2.0415, -10.662, -0.0073], [2.049, -8.2896, -13.227], [4.1005, -9.4736, -11.7327], [0.0002, -7.1104, -9.9778], [0.0, -4.7362, -8.2314], [2.0564, -5.9232, -6.7294], [0.0002, -7.0993, -4.99], [-0.0001, -4.7363, -3.2423], [2.0541, -5.9218, -1.7465], [0.0, -7.1095, -0.0018], [0.0001, -4.7364, -13.2223], [2.0525, -5.9214, -11.7292], [-2.0558, -3.5495, -9.9779], [4.0979, -11.8463, -8.232], [-0.0001, -2.3616, -6.7292], [-2.047, -3.5546, -4.99], [4.0984, -11.8444, -3.2424], [-0.0001, -2.3648, -1.7461], [-2.0551, -3.5498, -0.0017], [4.1001, -11.8421, -13.2268], [0.0004, -2.3665, -11.7289], [4.1036, -7.1055, -9.9801], [-2.0539, -15.3867, -8.232], [0.0, -16.5758, -6.7391], [4.103, -7.1048, -4.9827], [-2.0522, -15.3875, -3.2425], [0.0001, -16.574, -1.761], [4.1041, -7.1058, -0.0022], [-2.0511, -15.3908, -13.227], [-0.0001, -16.5754, -11.7328], [2.0557, -3.5493, -9.9774], [-4.0984, -11.8462, -8.2317], [-2.0178, -13.0048, -6.7236], [2.0467, -3.554, -4.9895], [-4.0987, -11.8443, -3.2422], [-2.0461, -13.0217, -1.7499], [2.0552, -3.5498, -0.0017], [-4.0998, -11.842, -13.2266], [-2.0465, -13.0225, -11.7214], [0.0002, 0.0021, -9.9799], [0.0001, -18.945, -8.2396], [-4.1007, -9.4729, -6.739], [-0.0001, 0.0015, -4.9819], [-0.0002, -18.9447, -3.2667], [-4.0995, -9.474, -1.7608], [0.0, 0.0025, -0.0019], [0.0001, -18.9451, -13.2398], [-4.1004, -9.4734, -11.7327], [2.0411, -13.0193, -9.1773], [0.0001, -11.8404, -0.8407], [2.0631, -13.0315, -4.1994], [0.0003, -11.8408, -10.7416], [2.0504, -13.0245, -14.1718], [-2.049, -8.3091, -5.7773], [0.0003, -9.4839, -9.1775], [-2.0536, -8.2891, -0.7923], [0.0002, -9.4577, -4.1999], [-2.0528, -8.287, -10.7775], [0.0, -9.4733, -14.172], [2.0336, -15.3811, -5.7776], [-2.0506, -5.9207, -9.1849], [2.049, -15.395, -0.7922], [-2.05, -5.9197, -4.1907], [2.0513, -15.3955, -10.7773], [-2.0499, -5.9199, -14.1804], [2.049, -8.3093, -5.7776], [4.099, -9.4741, -9.1857], [2.0538, -8.289, -0.7922], [4.0653, -9.4932, -4.2173], [2.0531, -8.2871, -10.7774], [4.0959, -9.4761, -14.1882], [0.0001, -4.7359, -5.7883], [2.0509, -5.9202, -9.1848], [0.0001, -4.7365, -0.7877], [2.0503, -5.9192, -4.1905], [0.0001, -4.7365, -10.772], [2.0499, -5.92, -14.1805], [4.0827, -11.8317, -5.7774], [-0.0003, -2.3681, -9.1846], [4.1026, -11.8379, -0.792], [-0.0005, -2.3693, -4.19], [4.1044, -11.8399, -10.7772], [0.0002, -2.3694, -14.1801], [-2.0337, -15.3803, -5.7774], [0.0, -16.5735, -9.1858], [-2.0489, -15.395, -0.792], [0.0, -16.5345, -4.2175], [-2.0514, -15.3954, -10.7773], [0.0, -16.5702, -14.1882], [-4.0828, -11.8312, -5.7772], [-2.0415, -13.019, -9.1774], [-4.1028, -11.838, -0.7916], [-2.0634, -13.0312, -4.1995], [-4.1038, -11.8398, -10.7769], [-2.0503, -13.0246, -14.1719], [0.0, -18.945, -5.7938], [-4.0986, -9.4743, -9.1857], [0.0001, -18.9451, -0.8139], [-4.0656, -9.4931, -4.2173], [0.0, -18.9452, -10.79], [-4.0957, -9.4761, -14.188]]}}, {"defect": "Al on Cu's site", "stoichiometric": {"effective formation energy, eV": {"r²SCAN": 1.49, "PBEsol": 1.44, "RPBE": 1.2}, "log10 of its share of the sites at 400 °C": {"r²SCAN": -9.2, "PBEsol": -8.7, "RPBE": -7.0}}, "0.2 at.% more Al": {"effective formation energy, eV": {"r²SCAN": 1.27, "PBEsol": 1.38, "RPBE": 1.19}, "log10 of its share of the sites at 400 °C": {"r²SCAN": -9.0, "PBEsol": -8.7, "RPBE": -7.0}}, "0.2 at.% more Cu": {"effective formation energy, eV": {"r²SCAN": 1.64, "PBEsol": 1.48, "RPBE": 1.22}, "log10 of its share of the sites at 400 °C": {"r²SCAN": -9.3, "PBEsol": -8.8, "RPBE": -7.0}}, "r²SCAN relaxation volume": 9.0, "in r²SCAN": {"parts": [{"part": "Al on Cu's site", "neighbours": {"Al": "1 at 2.54, 3 at 2.59, 1 at 2.62, 3 at 2.66", "Cu": "3 at 2.80"}}]}, "structure": {"elements, in order": "Al82Cu53", "positions": [[-0.0007, -14.2157, -9.9945], [-0.0006, -11.8387, -8.2964], [2.1236, -13.0672, -6.7736], [0.0014, -14.2944, -4.9296], [0.0005, -11.8427, -3.1459], [2.0685, -13.0345, -1.7397], [0.0, -14.2126, -0.0011], [0.0002, -11.841, -13.2238], [2.0565, -13.0278, -11.737], [-2.0569, -10.6526, -9.9945], [-2.0687, -8.2838, -8.2498], [0.0021, -9.3842, -6.7755], [-2.1278, -10.6144, -4.9308], [-2.0532, -8.2758, -3.2427], [-0.0007, -9.4551, -1.7405], [-2.0535, -10.6552, -0.0005], [-2.0526, -8.2861, -13.2314], [0.0002, -9.4665, -11.7373], [-4.1013, -7.1042, -9.9928], [2.0466, -15.4108, -8.2496], [-2.0409, -5.9152, -6.7425], [-4.1009, -7.1046, -4.9955], [2.0622, -15.4012, -3.2425], [-2.0473, -5.9189, -1.7413], [-4.0981, -7.1026, 0.0013], [2.0518, -15.396, -13.2311], [-2.0506, -5.92, -11.7308], [2.0576, -10.6531, -9.9947], [2.0704, -8.2816, -8.2497], [4.1081, -9.4683, -6.7367], [2.1254, -10.6128, -4.9311], [2.0515, -8.2762, -3.2428], [4.102, -9.4724, -1.7398], [2.054, -10.6552, -0.0003], [2.0531, -8.2864, -13.2314], [4.1001, -9.4739, -11.733], [0.0005, -7.1035, -9.9811], [0.0003, -4.736, -8.2355], [2.043, -5.9125, -6.7424], [0.0001, -7.1066, -4.9763], [0.0002, -4.7365, -3.2418], [2.0473, -5.9193, -1.7413], [-0.0001, -7.1045, 0.0052], [0.0, -4.7363, -13.2225], [2.0503, -5.9204, -11.7309], [-2.0513, -3.5524, -9.981], [4.1137, -11.827, -8.2495], [-0.0024, -2.3787, -6.7426], [-2.0523, -3.5509, -4.9754], [4.1149, -11.8458, -3.2422], [0.0007, -2.372, -1.7413], [-2.0505, -3.5523, 0.0051], [4.1051, -11.8408, -13.231], [0.0006, -2.3684, -11.7311], [4.1015, -7.1043, -9.9928], [-2.0451, -15.4086, -8.2495], [0.0001, -16.5829, -6.737], [4.1019, -7.1031, -4.9959], [-2.0618, -15.4025, -3.2423], [0.0005, -16.5778, -1.74], [4.0977, -7.103, 0.0011], [-2.0522, -15.3958, -13.2312], [-0.0004, -16.575, -11.7333], [2.0504, -3.5515, -9.9811], [-4.1173, -11.8275, -8.2499], [-2.127, -13.0643, -6.7739], [2.0528, -3.5509, -4.9754], [-4.1129, -11.8465, -3.2425], [-2.0671, -13.0354, -1.7399], [2.051, -3.5524, 0.0051], [-4.1044, -11.8403, -13.2313], [-2.0559, -13.0278, -11.737], [0.0002, -0.0008, -9.9928], [0.0002, -18.9444, -8.2362], [-4.1082, -9.4688, -6.7369], [-0.0011, 0.0001, -4.9951], [-0.0003, -18.9453, -3.2242], [-4.1025, -9.4731, -1.7397], [0.0004, -0.0044, 0.0016], [0.0001, -18.9454, -13.2255], [-4.0997, -9.4735, -11.7331], [-0.0009, -11.839, -5.7612], [2.0543, -13.0273, -9.204], [0.0003, -11.8414, -0.7547], [2.0192, -13.0058, -4.2046], [0.0004, -11.8407, -10.7975], [2.0518, -13.0255, -14.1779], [-2.0512, -8.2792, -5.797], [0.0011, -9.466, -9.2049], [-2.0508, -8.2873, -0.7984], [-0.0016, -9.5127, -4.2067], [-2.0503, -8.2861, -10.7869], [0.0002, -9.4717, -14.1782], [2.0598, -15.399, -5.7972], [-2.0495, -5.9198, -9.1902], [2.0527, -15.3939, -0.7979], [-2.0496, -5.9202, -4.1961], [2.0525, -15.3939, -10.7868], [-2.0484, -5.9188, -14.1755], [2.0532, -8.2761, -5.7972], [4.1078, -9.4691, -9.1894], [2.0499, -8.2877, -0.7985], [4.1313, -9.455, -4.1752], [2.0508, -8.2865, -10.787], [4.1033, -9.4722, -14.1787], [0.0002, -4.7359, -5.7829], [2.0507, -5.9183, -9.1902], [0.0002, -4.7365, -0.7905], [2.0496, -5.9207, -4.1958], [-0.0001, -4.7359, -10.7771], [2.0482, -5.919, -14.1756], [4.1093, -11.844, -5.7968], [-0.0014, -2.3696, -9.1904], [4.1038, -11.8415, -0.7977], [0.0008, -2.3691, -4.1958], [4.1041, -11.8423, -10.7869], [0.0004, -2.3714, -14.1757], [-2.0578, -15.3957, -5.7969], [0.0001, -16.5829, -9.1898], [-2.0524, -15.3945, -0.7979], [0.0008, -16.6116, -4.1758], [-2.0534, -15.394, -10.7868], [-0.0003, -16.5788, -14.1791], [-4.1145, -11.8441, -5.7977], [-2.056, -13.0259, -9.204], [-4.1026, -11.8419, -0.7979], [-2.0172, -13.0075, -4.2047], [-4.1033, -11.8417, -10.7873], [-2.0515, -13.0255, -14.1779], [0.0, -18.9441, -5.7824], [-4.1074, -9.4692, -9.1898], [-0.0001, -18.9453, -0.7781], [-4.1324, -9.4556, -4.1754], [0.0001, -18.9454, -10.7818], [-4.1027, -9.4719, -14.1788]]}}, {"defect": "Cu on Al's site", "stoichiometric": {"effective formation energy, eV": {"r²SCAN": 0.24, "PBEsol": 0.2, "RPBE": 0.14}, "log10 of its share of the sites at 400 °C": {"r²SCAN": -2.9, "PBEsol": -2.6, "RPBE": -2.2}}, "0.2 at.% more Al": {"effective formation energy, eV": {"r²SCAN": 0.46, "PBEsol": 0.25, "RPBE": 0.16}, "log10 of its share of the sites at 400 °C": {"r²SCAN": -3.1, "PBEsol": -2.7, "RPBE": -2.2}}, "0.2 at.% more Cu": {"effective formation energy, eV": {"r²SCAN": 0.09, "PBEsol": 0.16, "RPBE": 0.13}, "log10 of its share of the sites at 400 °C": {"r²SCAN": -2.8, "PBEsol": -2.6, "RPBE": -2.2}}, "r²SCAN relaxation volume": -3.4, "in r²SCAN": {"parts": [{"part": "Cu on Al's site", "site's multiplicity and symmetry": "1, -3m.", "neighbours": {"Cu": "6 at 2.51", "Al": "6 at 2.87"}, "Bader charge": -0.16, "Bader volume": 14.0}]}, "structure": {"elements, in order": "Al80Cu55", "positions": [[0.0001, -11.903, -8.2679], [2.0545, -13.0223, -6.7449], [0.0, -14.2087, -4.996], [0.0001, -11.8419, -3.2484], [2.0498, -13.0255, -1.743], [0.0001, -14.209, 0.0058], [0.0, -11.8362, -13.2218], [1.9972, -13.056, -11.699], [-2.0476, -10.6613, -9.9829], [-2.0479, -8.2866, -8.2432], [0.0003, -9.4947, -6.7553], [-2.0513, -10.6568, -4.9933], [-2.0494, -8.288, -3.2506], [0.0002, -9.4745, -1.7534], [-2.0504, -10.6563, 0.0009], [-2.0519, -8.2885, -13.2259], [0.0, -9.4771, -11.7274], [-4.1049, -7.0989, -9.9836], [1.9968, -15.3614, -8.267], [-2.0699, -5.9093, -6.7552], [-4.1019, -7.105, -4.9929], [2.0501, -15.3925, -3.2479], [-2.0524, -5.9197, -1.7534], [-4.101, -7.1043, 0.0017], [2.0543, -15.3949, -13.2207], [-2.0549, -5.9178, -11.7271], [2.048, -10.6612, -9.983], [2.0482, -8.2867, -8.2431], [4.1009, -9.4721, -6.7407], [2.0516, -10.6568, -4.9931], [2.0496, -8.2878, -3.2504], [4.1029, -9.4732, -1.741], [2.0503, -10.6562, 0.0016], [2.0515, -8.2889, -13.2259], [4.1046, -9.4743, -11.7233], [0.0001, -7.1042, -9.9892], [0.0003, -4.7396, -8.2431], [2.0704, -5.9093, -6.7555], [0.0004, -7.1048, -5.0168], [0.0, -4.738, -3.2505], [2.0524, -5.9196, -1.7535], [0.0, -7.1044, -0.0035], [0.0, -4.7353, -13.2258], [2.055, -5.9179, -11.7274], [-2.057, -3.5523, -9.9837], [4.098, -11.8428, -8.2394], [0.0001, -2.3695, -6.741], [-2.0506, -3.552, -4.9933], [4.0999, -11.8415, -3.2382], [-0.0001, -2.3669, -1.7415], [-2.0507, -3.5528, 0.0017], [4.0828, -11.8515, -13.2115], [0.0003, -2.3648, -11.7236], [4.1048, -7.0991, -9.9829], [-1.9965, -15.3607, -8.2678], [-0.0002, -16.5808, -6.7449], [4.1022, -7.1049, -4.9935], [-2.0499, -15.3926, -3.2484], [0.0, -16.5756, -1.743], [4.1009, -7.1043, 0.0013], [-2.0545, -15.3951, -13.2216], [0.0004, -16.5145, -11.6987], [2.0573, -3.5522, -9.984], [-4.0981, -11.8424, -8.2396], [-2.0546, -13.022, -6.7456], [2.0507, -3.5518, -4.9931], [-4.1001, -11.8417, -3.2385], [-2.0497, -13.0256, -1.7436], [2.0506, -3.5529, 0.0013], [-4.0825, -11.8517, -13.2118], [-1.9968, -13.056, -11.6995], [-0.0002, 0.0001, -9.9765], [0.0, -18.9402, -8.2392], [-4.1007, -9.4718, -6.7408], [-0.0001, -0.0001, -4.9882], [-0.0001, -18.9431, -3.2381], [-4.1029, -9.4732, -1.7413], [-0.0002, 0.0002, 0.0253], [0.0, -18.923, -13.2112], [-4.1042, -9.4744, -11.7236], [0.0001, -11.8418, -5.7955], [2.063, -13.017, -9.1962], [0.0001, -11.8405, -0.7954], [2.0514, -13.0247, -4.1961], [0.0004, -11.8265, -10.7713], [2.0499, -13.0253, -14.171], [-2.049, -8.2876, -5.7946], [0.0001, -9.4774, -9.1944], [-2.0493, -8.2878, -0.7984], [0.0002, -9.4722, -4.2069], [-2.0527, -8.2892, -10.778], [-0.0003, -9.4689, -14.1835], [2.0498, -15.3923, -5.795], [-2.0558, -5.9174, -9.1943], [2.0514, -15.3931, -0.7948], [-2.05, -5.921, -4.207], [2.0618, -15.3997, -10.7698], [-2.048, -5.9219, -14.1832], [2.0497, -8.2877, -5.7945], [4.0999, -9.4713, -9.1885], [2.0493, -8.2877, -0.798], [4.1033, -9.4734, -4.1933], [2.0529, -8.2892, -10.778], [4.1031, -9.4732, -14.1722], [0.0002, -4.7385, -5.7944], [2.0557, -5.9174, -9.1946], [-0.0002, -4.7381, -0.7981], [2.0504, -5.9209, -4.2071], [0.0001, -4.734, -10.7779], [2.0479, -5.922, -14.1836], [4.1048, -11.8393, -5.7832], [0.0002, -2.3705, -9.1888], [4.102, -11.8404, -0.7846], [-0.0001, -2.3666, -4.1938], [4.0968, -11.8437, -10.7724], [0.0, -2.3663, -14.1727], [-2.0498, -15.3918, -5.7955], [-0.0005, -16.5901, -9.1961], [-2.0513, -15.393, -0.7953], [0.0001, -16.5774, -4.1963], [-2.0623, -15.3995, -10.7708], [-0.0002, -16.576, -14.1707], [-4.1048, -11.8389, -5.7835], [-2.0632, -13.0162, -9.197], [-4.1024, -11.8404, -0.7849], [-2.0513, -13.0246, -4.1968], [-4.0968, -11.8432, -10.7726], [-2.0498, -13.0254, -14.1716], [0.0001, -18.9484, -5.7831], [-4.0998, -9.4708, -9.1888], [0.0001, -18.9455, -0.7845], [-4.1032, -9.4737, -4.1935], [0.0001, -18.9398, -10.7719], [-4.1032, -9.4736, -14.1724], [-0.0002, -14.2072, -9.9836]]}}, {"defect": "Cu on Al's site", "stoichiometric": {"effective formation energy, eV": {"r²SCAN": 0.27, "PBEsol": 0.2, "RPBE": 0.17}, "log10 of its share of the sites at 400 °C": {"r²SCAN": -2.7, "PBEsol": -2.2, "RPBE": -1.9}}, "0.2 at.% more Al": {"effective formation energy, eV": {"r²SCAN": 0.5, "PBEsol": 0.25, "RPBE": 0.18}, "log10 of its share of the sites at 400 °C": {"r²SCAN": -2.9, "PBEsol": -2.2, "RPBE": -1.9}}, "0.2 at.% more Cu": {"effective formation energy, eV": {"r²SCAN": 0.13, "PBEsol": 0.16, "RPBE": 0.15}, "log10 of its share of the sites at 400 °C": {"r²SCAN": -2.6, "PBEsol": -2.1, "RPBE": -1.8}}, "r²SCAN relaxation volume": -4.1, "in r²SCAN": {"parts": [{"part": "Cu on Al's site", "site's multiplicity and symmetry": "2, 3m.", "neighbours": {"Cu": "2 at 2.53, 3 at 2.61", "Al": "3 at 2.67, 3 at 2.84"}, "Bader charge": -0.32, "Bader volume": 15.5}]}}, {"defect": "Al interstitial", "stoichiometric": {"effective formation energy, eV": {"r²SCAN": 1.46, "PBEsol": 1.34, "RPBE": 1.16}, "log10 of its share of the sites at 400 °C": {"r²SCAN": -8.9, "PBEsol": -7.9, "RPBE": -6.7}}, "0.2 at.% more Al": {"effective formation energy, eV": {"r²SCAN": 1.37, "PBEsol": 1.32, "RPBE": 1.16}, "log10 of its share of the sites at 400 °C": {"r²SCAN": -8.8, "PBEsol": -7.9, "RPBE": -6.6}}, "0.2 at.% more Cu": {"effective formation energy, eV": {"r²SCAN": 1.52, "PBEsol": 1.35, "RPBE": 1.17}, "log10 of its share of the sites at 400 °C": {"r²SCAN": -8.9, "PBEsol": -8.0, "RPBE": -6.7}}, "r²SCAN relaxation volume": 11.6, "in r²SCAN": {"parts": [{"part": "Al interstitial", "neighbours": {"Al": "6 at 2.63, 2 at 2.68", "Cu": "6 at 2.86"}, "Bader charge": -0.03, "Bader volume": 14.3}]}, "structure": {"elements, in order": "Al82Cu54", "positions": [[-0.0005, -11.8103, -8.2435], [2.0464, -13.0271, -6.7323], [-0.0001, -14.2086, -4.9918], [-0.0001, -11.8452, -3.2515], [2.0781, -13.0089, -1.7414], [0.0002, -14.2079, -0.1901], [0.0012, -11.6907, -13.2599], [2.1808, -12.9511, -11.7003], [-2.0363, -10.6575, -9.9786], [-2.0483, -8.287, -8.2239], [0.0001, -9.4645, -6.7228], [-2.0481, -10.6614, -4.9917], [-2.0527, -8.2896, -3.2394], [0.0002, -9.4717, -1.7512], [-2.0574, -10.6686, -0.0051], [-2.0512, -8.2884, -13.2254], [0.0001, -9.4542, -11.7096], [-4.0952, -7.0926, -9.9794], [2.0773, -15.4087, -8.2425], [-2.0436, -5.9248, -6.7229], [-4.1043, -7.1001, -4.9916], [2.0466, -15.3904, -3.2514], [-2.0501, -5.9206, -1.7509], [-4.1157, -7.1042, -0.0049], [2.1793, -15.466, -13.258], [-2.0342, -5.9298, -11.7098], [2.0365, -10.6572, -9.9781], [2.048, -8.2868, -8.2235], [4.0997, -9.4718, -6.7435], [2.0481, -10.6611, -4.9916], [2.0525, -8.2893, -3.2392], [4.1041, -9.4741, -1.7589], [2.0582, -10.6682, -0.0051], [2.0512, -8.2881, -13.2254], [4.1012, -9.4718, -11.7325], [-0.0001, -7.1044, -9.9589], [-0.0004, -4.739, -8.2241], [2.0434, -5.9245, -6.7228], [-0.0001, -7.1043, -4.9849], [-0.0001, -4.734, -3.2396], [2.0504, -5.9206, -1.7512], [0.0001, -7.1039, -0.0353], [0.0002, -4.7354, -13.2257], [2.0344, -5.9299, -11.7096], [-2.0572, -3.5639, -9.978], [4.1018, -11.8409, -8.2319], [-0.0001, -2.37, -6.7437], [-2.0559, -3.5522, -4.9919], [4.1092, -11.8364, -3.2602], [0.0001, -2.3649, -1.7593], [-2.0573, -3.5403, -0.0048], [4.1186, -11.8304, -13.2483], [0.0003, -2.3684, -11.7325], [4.0941, -7.0929, -9.9777], [-2.0779, -15.4081, -8.2422], [-0.0005, -16.5724, -6.7321], [4.1041, -7.0999, -4.9916], [-2.047, -15.3902, -3.2513], [-0.0003, -16.6083, -1.7412], [4.1159, -7.1036, -0.0053], [-2.1796, -15.4667, -13.2581], [-0.0006, -16.723, -11.6997], [2.0573, -3.5637, -9.9777], [-4.1022, -11.8404, -8.232], [-2.047, -13.0267, -6.7321], [2.0559, -3.5521, -4.9917], [-4.109, -11.8366, -3.2605], [-2.0776, -13.0087, -1.7409], [2.058, -3.5395, -0.005], [-4.1177, -11.8306, -13.2486], [-2.1807, -12.9507, -11.6994], [0.0002, 0.0005, -9.948], [0.0001, -18.946, -8.2323], [-4.1001, -9.4716, -6.744], [-0.0003, -0.0001, -4.9982], [-0.0001, -18.9539, -3.2606], [-4.1045, -9.474, -1.7594], [0.0001, 0.0001, -0.0238], [-0.0001, -18.9621, -13.2486], [-4.1018, -9.4716, -11.7328], [-0.0005, -14.2094, -9.7957], [-0.0004, -14.2062, -12.4806], [0.0001, -11.8406, -5.7946], [2.0605, -13.0197, -9.1681], [0.0007, -11.8283, -0.8165], [2.0511, -13.0246, -4.1895], [0.0006, -11.8848, -10.8231], [2.0159, -13.0454, -14.1385], [-2.0545, -8.2909, -5.7756], [-0.0002, -9.4581, -9.1638], [-2.058, -8.2925, -0.793], [0.0, -9.4708, -4.1889], [-2.0543, -8.2911, -10.7742], [0.0001, -9.4276, -14.1905], [2.0508, -15.3931, -5.7941], [-2.0389, -5.9277, -9.1645], [2.0611, -15.3987, -0.8155], [-2.0497, -5.9211, -4.1888], [2.0161, -15.3719, -10.8195], [-2.013, -5.9421, -14.1902], [2.0544, -8.2905, -5.7753], [4.0943, -9.4689, -9.19], [2.058, -8.2922, -0.7927], [4.0977, -9.4704, -4.2071], [2.0539, -8.2911, -10.7743], [4.0985, -9.4695, -14.1835], [-0.0001, -4.7322, -5.7759], [2.0382, -5.9273, -9.1641], [0.0003, -4.7279, -0.7933], [2.0493, -5.921, -4.1889], [0.0003, -4.7323, -10.7747], [2.013, -5.9417, -14.1904], [4.1028, -11.84, -5.7942], [-0.0001, -2.3758, -9.19], [4.1143, -11.8335, -0.8189], [0.0, -2.3723, -4.2075], [4.14, -11.818, -10.7677], [0.0004, -2.3719, -14.1835], [-2.0511, -15.3927, -5.794], [-0.0004, -16.5891, -9.1679], [-2.0612, -15.3982, -0.8157], [-0.0002, -16.5771, -4.1894], [-2.0158, -15.3724, -10.8199], [0.0004, -16.5335, -14.1385], [-4.1033, -11.8397, -5.7942], [-2.0615, -13.0195, -9.1674], [-4.1142, -11.833, -0.8193], [-2.051, -13.0248, -4.1893], [-4.14, -11.8179, -10.7679], [-2.0134, -13.0454, -14.1369], [-0.0002, -18.9468, -5.7944], [-4.094, -9.4686, -9.1904], [-0.0002, -18.9597, -0.8192], [-4.098, -9.4707, -4.2079], [-0.0007, -18.988, -10.7682], [-4.0979, -9.47, -14.1837]]}}, {"defect": "Cu interstitial", "stoichiometric": {"effective formation energy, eV": {"r²SCAN": 0.41, "PBEsol": 0.35, "RPBE": 0.34}, "log10 of its share of the sites at 400 °C": {"r²SCAN": -2.9, "PBEsol": -2.5, "RPBE": -2.3}}, "0.2 at.% more Al": {"effective formation energy, eV": {"r²SCAN": 0.55, "PBEsol": 0.39, "RPBE": 0.35}, "log10 of its share of the sites at 400 °C": {"r²SCAN": -3.0, "PBEsol": -2.5, "RPBE": -2.3}}, "0.2 at.% more Cu": {"effective formation energy, eV": {"r²SCAN": 0.33, "PBEsol": 0.33, "RPBE": 0.33}, "log10 of its share of the sites at 400 °C": {"r²SCAN": -2.8, "PBEsol": -2.4, "RPBE": -2.3}}, "r²SCAN relaxation volume": 4.9, "in r²SCAN": {"parts": [{"part": "Cu interstitial", "neighbours": {"Al": "6 at 2.56, 2 at 2.58", "Cu": "6 at 2.90"}, "Bader charge": -1.31, "Bader volume": 17.0}]}, "structure": {"elements, in order": "Al81Cu55", "positions": [[0.0023, -14.2011, -9.9809], [0.0098, -11.8468, -8.2394], [2.0539, -13.0266, -6.7302], [-0.0019, -14.206, -4.9913], [0.0008, -11.8412, -3.2513], [2.0495, -13.0239, -1.7516], [-0.0082, -14.2066, -0.0023], [0.0592, -11.8751, -13.2513], [2.0516, -13.0251, -11.7218], [-2.0503, -10.6571, -9.8972], [-2.0509, -8.2772, -8.24], [0.0007, -9.4722, -6.7316], [-2.0509, -10.6567, -4.9915], [-2.0511, -8.2872, -3.2516], [0.0096, -9.4669, -1.744], [-2.0511, -10.656, -0.0841], [-2.0502, -8.2202, -13.2516], [0.0605, -9.4388, -11.7072], [-4.093, -7.107, -9.9812], [2.054, -15.3911, -8.2285], [-2.0509, -5.917, -6.7304], [-4.1001, -7.1074, -4.9918], [2.0501, -15.3932, -3.242], [-2.051, -5.9216, -1.7519], [-4.1041, -7.1117, -0.0024], [2.0521, -15.3925, -13.2262], [-2.0503, -5.9205, -11.722], [2.0452, -10.6628, -9.9811], [2.0494, -8.2894, -8.2312], [4.1015, -9.4733, -6.7412], [2.0474, -10.6567, -4.9917], [2.0539, -8.2867, -3.2529], [4.1016, -9.4689, -1.7546], [2.045, -10.6508, -0.0027], [2.0511, -8.2881, -13.2364], [4.1023, -9.4715, -11.732], [-0.0079, -7.107, -9.9807], [-0.0034, -4.7345, -8.2286], [2.05, -5.9203, -6.7411], [-0.0018, -7.1074, -4.9916], [0.0006, -4.7366, -3.2421], [2.054, -5.9224, -1.7546], [0.0023, -7.1125, -0.0026], [-0.0007, -4.7353, -13.2261], [2.0516, -5.9205, -11.7319], [-2.0509, -3.5524, -9.9663], [4.1015, -11.8444, -8.2288], [-0.0035, -2.3701, -6.7304], [-2.0508, -3.5521, -4.9929], [4.1016, -11.84, -3.2422], [0.0009, -2.3675, -1.7516], [-2.0506, -3.5521, -0.0253], [4.1019, -11.8414, -13.2262], [0.0007, -2.3678, -11.7221], [4.1019, -7.1044, -9.9578], [-2.051, -15.3917, -8.2312], [0.0005, -16.5767, -6.7411], [4.1017, -7.1045, -4.99], [-2.051, -15.3966, -3.2527], [-0.0032, -16.5787, -1.7545], [4.1013, -7.1043, -0.0161], [-2.0512, -15.3923, -13.236], [-0.0009, -16.577, -11.7318], [2.0486, -3.5441, -9.9809], [-4.112, -11.8467, -8.2395], [-2.051, -13.0258, -6.7317], [2.0524, -3.5492, -4.9916], [-4.1029, -11.8413, -3.2514], [-2.0512, -13.0363, -1.7437], [2.0588, -3.5499, -0.0026], [-4.1595, -11.873, -13.251], [-2.0508, -13.0921, -11.7075], [0.0061, -0.0059, -9.9807], [0.0012, -18.946, -8.2316], [-4.1026, -9.472, -6.732], [0.0032, -0.0001, -4.9918], [-0.0035, -18.9431, -3.253], [-4.1121, -9.4667, -1.7442], [0.0057, 0.0063, -0.0023], [0.0, -18.9443, -13.2363], [-4.16, -9.4382, -11.7077], [-0.0002, -11.8408, -5.7921], [2.0587, -13.0297, -9.1722], [0.0072, -11.8453, -0.8144], [2.054, -13.0266, -4.1941], [-0.0042, -11.8387, -10.7917], [2.0706, -13.036, -14.1869], [-2.0511, -8.2887, -5.7925], [0.0081, -9.4687, -9.1683], [-2.0513, -8.2792, -0.8147], [-0.0001, -9.4726, -4.1909], [-2.049, -8.2949, -10.7926], [-0.004, -9.4755, -14.1673], [2.0486, -15.3941, -5.7797], [-2.0509, -5.9112, -9.1724], [2.0466, -15.395, -0.7933], [-2.0509, -5.9164, -4.1944], [2.0497, -15.394, -10.7772], [-2.0505, -5.8978, -14.1869], [2.0541, -8.2867, -5.7887], [4.1016, -9.4775, -9.1901], [2.0589, -8.2839, -0.8111], [4.1015, -9.4753, -4.2034], [2.071, -8.2772, -10.7713], [4.1017, -9.474, -14.1808], [0.0022, -4.7377, -5.7799], [2.0463, -5.918, -9.19], [0.0043, -4.7389, -0.7933], [2.0485, -5.919, -4.2035], [0.0015, -4.7369, -10.777], [2.0493, -5.9191, -14.1808], [4.1016, -11.838, -5.7801], [-0.0084, -2.3729, -9.1728], [4.1015, -11.8357, -0.7932], [-0.0034, -2.37, -4.194], [4.1022, -11.8391, -10.7774], [-0.0188, -2.3786, -14.1868], [-2.0511, -15.3968, -5.7888], [0.0044, -16.5748, -9.1899], [-2.0511, -15.4023, -0.8106], [0.0024, -16.5756, -4.2033], [-2.0509, -15.415, -10.7709], [0.0011, -16.5756, -14.1806], [-4.1019, -11.8406, -5.7924], [-2.051, -13.0343, -9.1688], [-4.1099, -11.8448, -0.8141], [-2.051, -13.0247, -4.1907], [-4.0965, -11.8376, -10.791], [-2.0513, -13.0192, -14.1673], [-0.0034, -18.9432, -5.7892], [-4.1093, -9.4684, -9.1688], [-0.0084, -18.9402, -0.8109], [-4.1018, -9.4727, -4.1911], [-0.0189, -18.9338, -10.7714], [-4.0975, -9.4734, -14.1681], [4.1038, 0.0017, 2.4971]]}}], "run_times": ["r²SCAN relaxation of the crystal, and its stresses in each functional, in our DFT code (5 atoms): 95 s on 16 vCPUs (AMD EPYC).", "r²SCAN relaxation in our DFT code (135 atoms): 7 s on one H200.", "r²SCAN single point, with a search for lower electronic states, in our DFT code (135 atoms): 26 s on one H200.", "PBEsol single point, with a search for lower electronic states, in our DFT code (135 atoms): 17 s on one H200.", "RPBE single point, with a search for lower electronic states, in our DFT code (135 atoms): 14 s on one H200.", "r²SCAN vibrations in our DFT code, 2 runs (135 atoms): 13 to 18 s each on one H200.", "search for forms on a learned potential, 6 runs (134 to 136 atoms): 30 to 159 s each on 16 vCPUs (AMD EPYC, Intel Xeon).", "r²SCAN single points on proposed structures in our DFT code, 6 runs (134 to 136 atoms): 35 to 471 s each on 16 vCPUs (AMD EPYC, Intel Xeon).", "r²SCAN relaxation in our DFT code, 8 runs (134 to 136 atoms): 9 to 14 s each on one H100.", "r²SCAN single point, with a search for lower electronic states, in our DFT code, 8 runs (134 to 136 atoms): 25 to 29 s each on one H100.", "PBEsol single point, with a search for lower electronic states, in our DFT code, 8 runs (134 to 136 atoms): 16 to 24 s each on one H100.", "RPBE single point, with a search for lower electronic states, in our DFT code, 8 runs (134 to 136 atoms): 16 to 20 s each on one H100.", "r²SCAN vibrations, for some of the atoms, in our DFT code, 16 runs (134 to 136 atoms): 93 to 123 s each on one H100.", "r²SCAN relaxation in our DFT code (136 atoms): 51 s on 16 vCPUs (AMD EPYC)."]}